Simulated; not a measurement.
{"subject": "Diffusion of S along the Σ5 (310)[001] symmetric tilt boundary of Rh (fcc)", "series": ["Solutes and the host's own atoms diffusing along the Σ5 (310)[001] symmetric tilt boundary of Rh (fcc), in which the moving element changes", "Diffusion of S along grain boundaries of Rh (fcc), in which the boundary changes", "Diffusion of S along the Σ5 (310)[001] symmetric tilt boundary of metals, in which the host changes"], "method": "Plane-wave PAW r²SCAN, at a cutoff of 450 eV, with no spin–orbit coupling, zero-point energy, tunnelling or entropy. The periodic cell has 152 sites and one defect, 9.7 Å from its images. Its size is fixed, as are the atoms at its second boundary, 11.8 Å away. The perfect crystal's cell has 108 sites, and meshes that are about as dense. A learned potential proposed the defect's forms and the hops between them, some of several atoms at once, within about 4.5 Å of the boundary. An optimiser of ours then relaxed on r²SCAN's forces the forms that might be lowest, and the forms and saddles of the lowest routes, aiming at 0.03 eV/Å, on 4 k-points and with a Gaussian smearing of 0.25 eV. Those runs had no spin. It passed by those of the host's hops that the potential, corrected by the case's DFT results, put about 0.3 eV or more under their route's top. Hops in which atoms pass from site to site in a ring round the cell were left out. Each relaxed hop was traced from end to end, in steps that move no atom by more than about 1 Å, so a short one may have no points but its ends and its top. No frequencies were calculated. Each energy is a single point on 28 k-points, with a search for lower electronic states, extrapolated from a smearing of 0.15 eV. There the program solves a few k-points and interpolates to the rest, and the search's trials take a coarser mesh. The other methods are such single points on r²SCAN's deciding structures, on 28 k-points, scaled to their own volume of Rh: PBEsol (360 eV, lengths × 0.9943) and RPBE (360 eV, lengths × 1.0142). Lengths, charges and moments are r²SCAN's. A route is a chain of hops that carries S on without end, at least partly along the named direction, and its migration barrier is its highest point over that defect's lowest form. A guest and its vacancy or extra atom travel together, within about half the cell's width, so routes on which they part are left out. Each activation energy counts from the lowest state in its own cell, so where the boundary binds the mover it can have a higher one than the crystal and still carry more. An activation energy adds the cost of forming that defect from the lowest state of S in the same cell, with the host's atoms taken from or given to the perfect crystal.", "known_errors": "In random cases without a gap, a second search, twice as hard and on another potential, changed the easiest direction's value by 0.03 eV on average (2% of the mean value), and by over 0.1 eV in 4 of 32, and the other direction's by 0.02 eV on average (1% of the mean value), and by over 0.1 eV in 3 of 32. In tests, mostly of metals' grain boundaries, a new search in a cell of about twice the area changed the easiest direction's value by 0.15 eV on average (8% of the mean value), and by over 0.1 eV in 7 of 12, and the other direction's by 0.13 eV on average (6% of the mean value), and by over 0.1 eV in 3 of 11. One ordered boundary or interface at 0 K isn't a real one, which is more disordered and has many routes.", "lab_check": "This sort missed its lab check, of activation energies in metals. Differences between guests in one metal were off by 0.41 eV, or 148% of their measured size. Differences between metals' self-diffusion were off by 0.50 eV, or 54% of their measured size. Most guests' measurements are of the triple product, which includes segregation, and were compared with the route's top over the guest in the perfect crystal. The median of three of our higher-energy boundaries stood for a polycrystal. Each was taken in its easiest direction, though a real polycrystal needs the harder ones too.", "clean_boundary": {"method": "r²SCAN", "crystal": "fcc", "sigma": 5, "disorientation_deg": 36.87, "energy_J_m2": 1.458, "excess_volume_A": 0.35, "work_of_separation_J_m2": 4.14, "roomiest_hole_radius_A": 2.08, "roomiest_hole_radius_in_the_bulk_A": 1.9, "repeat_in_coincidence_cells": 1, "found_by": "A search of 3,467 trials on interatomic potentials, ranked by the learned PET-MAD, varied the grains' slide, the boundary's number of atoms and its repeat, at the crystal's composition. r²SCAN relaxed the lowest candidates, and this is the lowest of those that ended soundly, or the simplest that ties with it."}, "in_the_perfect_crystal": [{"defect": "S on a site", "searched": {"PET-MAD": {"starts": 5, "forms": 1}, "r²SCAN": {"forms": 1}}, "forms": [{"form": "A", "S": {"neighbours_A": {"Rh": [2.33, 2.34, 2.34, 2.34]}, "next_atom_beyond_those_A": 2.76, "Voronoi_volume_A3": 13.6, "from_the_nearest_Rh_site_A": 0.58, "Bader_charge_e": -0.33}, "over_the_lowest_form_eV": {"r²SCAN": 0.0}}], "lowest_form_over_the_lowest_state_of_S_here_eV": {"r²SCAN": 0.0, "PBEsol": 0.0, "RPBE": 0.0}}, {"defect": "S in place of Rh, with one Rh vacancy", "searched": {"PET-MAD": {"starts": 20, "forms": 13, "paths": 156}, "r²SCAN": {"forms": 2, "paths": 8, "further_tops_looked_at": 1}}, "forms": [{"form": "A", "S": {"neighbours_A": {"Rh": [2.31, 2.31, 2.32, 2.32]}, "next_atom_beyond_those_A": 2.85, "Voronoi_volume_A3": 15.9, "from_the_nearest_Rh_site_A": 0.9, "Bader_charge_e": -0.32}, "emptiest_Rh_site_before_it_was_emptied": {"neighbours_A": {"Rh": [2.69, 2.69, 2.69, 2.69, 2.69, 2.69, 2.69, 2.69, 2.69, 2.69, 2.69, 2.69]}, "next_atom_beyond_those_A": 3.8, "Voronoi_volume_A3": 13.7}, "nearest_atom_to_that_site_now_A": 1.79, "S_to_that_A": 1.79, "over_the_lowest_form_eV": {"r²SCAN": 0.0}}, {"form": "B", "S": {"neighbours_A": {"Rh": [2.29, 2.29, 2.42, 2.43]}, "next_atom_beyond_those_A": 2.76, "Voronoi_volume_A3": 14.8, "from_the_nearest_Rh_site_A": 0.54, "Bader_charge_e": -0.34}, "emptiest_Rh_site_before_it_was_emptied": {"neighbours_A": {"Rh": [2.69, 2.69, 2.69, 2.69, 2.69, 2.69, 2.69, 2.69, 2.69, 2.69, 2.69, 2.69]}, "next_atom_beyond_those_A": 3.8, "Voronoi_volume_A3": 13.7}, "nearest_atom_to_that_site_now_A": 2.57, "S_to_that_A": 2.57, "over_the_lowest_form_eV": {"r²SCAN": 0.26}}], "lowest_form_over_the_lowest_state_of_S_here_eV": {"r²SCAN": 1.12, "PBEsol": 1.4, "RPBE": 1.11}, "main_hops": [{"hop": 1, "between_forms": ["B", "A"], "atoms_that_move_A": [["S", 1.7]], "S_at_the_top": {"neighbours_A": {"Rh": [2.27, 2.32, 2.45, 2.57, 2.66, 2.81, 2.86]}, "next_atom_beyond_those_A": 2.94, "Voronoi_volume_A3": 15.0, "Bader_charge_e": -0.35}, "top_over_its_two_ends_eV": {"r²SCAN": [0.01, 0.26]}, "top_over_the_lowest_form_eV": {"r²SCAN": 0.26}}, {"hop": 2, "between_forms": ["B", "A"], "atoms_that_move_A": [["Rh", 2.61]], "Rh_at_the_top": {"neighbours_A": {"S": [2.23], "Rh": [2.47, 2.56, 2.64, 2.64, 2.85]}, "next_atom_beyond_those_A": 3.08, "Voronoi_volume_A3": 17.2, "Bader_charge_e": 0.13}, "top_over_its_two_ends_eV": {"r²SCAN": [0.79, 1.05]}, "top_over_the_lowest_form_eV": {"r²SCAN": 1.05}}], "lowest_route_in_any_direction": {"hops_in_a_repeat": 6, "repeat_A": 2.69, "highest_hop": 2, "migration_barrier_eV": {"r²SCAN": 1.05, "PBEsol": 1.11, "RPBE": 0.96}}}, {"defect": "S as an interstitial, or on a site beside an interstitial Rh atom", "searched": {"PET-MAD": {"starts": 45, "forms": 3, "paths": 24}, "r²SCAN": {"forms": 2, "paths": 1}}, "forms": [{"form": "A", "S": {"neighbours_A": {"Rh": [2.13, 2.13, 2.13, 2.13, 2.13, 2.13]}, "next_atom_beyond_those_A": 3.34, "Voronoi_volume_A3": 9.7, "from_the_nearest_Rh_site_A": 1.9, "Bader_charge_e": -0.2}, "over_the_lowest_form_eV": {"r²SCAN": 0.0}}, {"form": "B", "S": {"neighbours_A": {"Rh": [2.04, 2.04, 2.04, 2.04]}, "next_atom_beyond_those_A": 3.17, "Voronoi_volume_A3": 11.7, "from_the_nearest_Rh_site_A": 1.64, "Bader_charge_e": -0.05}, "over_the_lowest_form_eV": {"r²SCAN": 1.39}}], "lowest_form_over_the_lowest_state_of_S_here_eV": {"r²SCAN": 0.86, "PBEsol": 1.03, "RPBE": 0.73}, "main_hops": [{"hop": 1, "between_forms": ["B", "A"], "atoms_that_move_A": [["S", 1.64]], "S_at_the_top": {"neighbours_A": {"Rh": [2.01, 2.01, 2.02, 2.27]}, "next_atom_beyond_those_A": 2.67, "Voronoi_volume_A3": 10.9, "Bader_charge_e": -0.14}, "top_over_its_two_ends_eV": {"r²SCAN": [0.48, 1.87]}, "top_over_the_lowest_form_eV": {"r²SCAN": 1.87}}], "lowest_route_in_any_direction": {"hops_in_a_repeat": 2, "repeat_A": 2.69, "highest_hop": 1, "migration_barrier_eV": {"r²SCAN": 1.87, "PBEsol": 1.97, "RPBE": 1.74}}}], "at_the_boundary": [{"defect": "S on a site", "searched": {"PET-MAD": {"starts": 23, "forms": 9}, "r²SCAN": {"forms": 1}}, "forms": [{"form": "A", "S": {"height_A": 0.87, "neighbours_A": {"Rh": [2.29, 2.36, 2.36, 2.37, 2.41]}, "next_atom_beyond_those_A": 2.78, "Voronoi_volume_A3": 13.4, "from_the_nearest_Rh_site_A": 0.29, "Bader_charge_e": -0.41}, "over_the_lowest_form_eV": {"r²SCAN": 0.0}}], "lowest_form_over_the_lowest_state_of_S_here_eV": {"r²SCAN": 0.41, "PBEsol": 0.45, "RPBE": 0.4}}, {"defect": "S in place of Rh, with one Rh vacancy", "searched": {"PET-MAD": {"starts": 167, "forms": 180, "paths": 980}, "r²SCAN": {"forms": 16, "paths": 9, "further_tops_looked_at": 29}}, "forms": [{"form": "A", "S": {"height_A": 0.48, "neighbours_A": {"Rh": [2.3, 2.32, 2.33, 2.38, 2.45, 2.45]}, "next_atom_beyond_those_A": 3.2, "Voronoi_volume_A3": 14.4, "from_the_nearest_Rh_site_A": 0.84, "Bader_charge_e": -0.36}, "emptiest_Rh_site_before_it_was_emptied": {"height_A": 1.77, "neighbours_A": {"Rh": [2.45, 2.6, 2.63, 2.63, 2.64, 2.64, 2.67, 2.67, 2.72, 2.72]}, "next_atom_beyond_those_A": 3.56, "Voronoi_volume_A3": 14.3}, "nearest_atom_to_that_site_now_A": 1.96, "S_to_that_A": 1.96, "over_the_lowest_form_eV": {"r²SCAN": 0.0}}, {"form": "B", "S": {"height_A": 0.45, "neighbours_A": {"Rh": [2.17, 2.17, 2.2, 2.26, 2.32]}, "next_atom_beyond_those_A": 3.39, "Voronoi_volume_A3": 14.4, "from_the_nearest_Rh_site_A": 1.68, "Bader_charge_e": -0.31}, "emptiest_Rh_site_before_it_was_emptied": {"height_A": 0.58, "neighbours_A": {"Rh": [2.45, 2.59, 2.59, 2.6, 2.61, 2.7, 2.7, 2.72, 2.72]}, "next_atom_beyond_those_A": 3.22, "Voronoi_volume_A3": 14.4}, "nearest_atom_to_that_site_now_A": 1.69, "S_to_that_A": 1.69, "over_the_lowest_form_eV": {"r²SCAN": 0.56}}, {"form": "C", "S": {"height_A": 0.06, "neighbours_A": {"Rh": [2.26, 2.31, 2.31, 2.42, 2.46]}, "next_atom_beyond_those_A": 3.09, "Voronoi_volume_A3": 16.9, "from_the_nearest_Rh_site_A": 1.08, "Bader_charge_e": -0.35}, "emptiest_Rh_site_before_it_was_emptied": {"height_A": 0.99, "neighbours_A": {"Rh": [2.7, 2.7, 2.72, 2.72, 2.72, 2.72, 2.73, 2.73, 2.73, 2.77]}, "next_atom_beyond_those_A": 3.31, "Voronoi_volume_A3": 16.0}, "nearest_atom_to_that_site_now_A": 1.86, "S_to_that_A": 1.86, "over_the_lowest_form_eV": {"r²SCAN": 0.75}}, {"form": "D", "S": {"height_A": 0.84, "neighbours_A": {"Rh": [2.29, 2.3, 2.35, 2.44, 2.45, 2.66, 2.79, 2.83]}, "next_atom_beyond_those_A": 3.01, "Voronoi_volume_A3": 13.1, "from_the_nearest_Rh_site_A": 0.28, "Bader_charge_e": -0.42}, "emptiest_Rh_site_before_it_was_emptied": {"height_A": 0.58, "neighbours_A": {"Rh": [2.45, 2.59, 2.59, 2.6, 2.61, 2.7, 2.7, 2.72, 2.72]}, "next_atom_beyond_those_A": 3.22, "Voronoi_volume_A3": 14.4}, "nearest_atom_to_that_site_now_A": 2.26, "S_to_that_A": 3.7, "over_the_lowest_form_eV": {"r²SCAN": 0.81}}, {"form": "E", "S": {"height_A": 0.08, "neighbours_A": {"Rh": [2.2, 2.22, 2.24, 2.29, 2.29]}, "next_atom_beyond_those_A": 3.05, "Voronoi_volume_A3": 13.9, "from_the_nearest_Rh_site_A": 1.62, "Bader_charge_e": -0.3}, "emptiest_Rh_site_before_it_was_emptied": {"height_A": 0.58, "neighbours_A": {"Rh": [2.45, 2.59, 2.59, 2.6, 2.61, 2.7, 2.7, 2.72, 2.72]}, "next_atom_beyond_those_A": 3.22, "Voronoi_volume_A3": 14.4}, "nearest_atom_to_that_site_now_A": 1.62, "S_to_that_A": 1.62, "host_atoms_well_off_their_sites": 1, "over_the_lowest_form_eV": {"r²SCAN": 1.01}}], "lowest_form_over_the_lowest_state_of_S_here_eV": {"r²SCAN": 0.95, "PBEsol": 1.16, "RPBE": 0.92}, "main_hops": [{"hop": 1, "between_forms": ["one that isn't listed", "one that isn't listed"], "atoms_that_move_A": [["Rh", 2.19], ["S", 1.25]], "S_at_the_top": {"height_A": 0.63, "neighbours_A": {"Rh": [2.22, 2.29, 2.3, 2.42, 2.46, 2.64]}, "next_atom_beyond_those_A": 2.9, "Voronoi_volume_A3": 13.4, "Bader_charge_e": -0.38}, "top_over_the_lowest_form_eV": {"r²SCAN": 1.06}}, {"hop": 2, "between_forms": ["one that isn't listed", "E"], "atoms_that_move_A": [["Rh", 1.39], ["S", 0.93]], "S_at_the_top": {"height_A": 0.05, "neighbours_A": {"Rh": [2.23, 2.26, 2.29, 2.29, 2.35]}, "next_atom_beyond_those_A": 3.17, "Voronoi_volume_A3": 14.9, "Bader_charge_e": -0.3}, "top_over_the_lowest_form_eV": {"r²SCAN": 1.06}}, {"hop": 3, "between_forms": ["one that isn't listed", "B"], "atoms_that_move_A": [["Rh", 2.33], ["S", 1.14]], "S_at_the_top": {"height_A": 0.08, "neighbours_A": {"Rh": [2.25, 2.27, 2.27, 2.44]}, "next_atom_beyond_those_A": 2.95, "Voronoi_volume_A3": 15.2, "Bader_charge_e": -0.34}, "top_over_the_lowest_form_eV": {"r²SCAN": 1.1}}, {"hop": 4, "between_forms": ["C", "D"], "atoms_that_move_A": [["Rh", 2.66], ["S", 1.19]], "S_at_the_top": {"height_A": 0.13, "neighbours_A": {"Rh": [2.21, 2.22, 2.24, 2.27]}, "next_atom_beyond_those_A": 2.61, "Voronoi_volume_A3": 14.4, "Bader_charge_e": -0.31}, "top_over_its_two_ends_eV": {"r²SCAN": [0.41, 0.35]}, "top_over_the_lowest_form_eV": {"r²SCAN": 1.16}}, {"hop": 5, "between_forms": ["E", "B"], "atoms_that_move_A": [["S", 2.2], ["Rh", 1.23]], "S_at_the_top": {"height_A": 0.33, "neighbours_A": {"Rh": [2.18, 2.21, 2.21, 2.27]}, "next_atom_beyond_those_A": 2.7, "Voronoi_volume_A3": 13.9, "Bader_charge_e": -0.31}, "top_over_its_two_ends_eV": {"r²SCAN": [0.17, 0.62]}, "top_over_the_lowest_form_eV": {"r²SCAN": 1.18}}], "lowest_route_along_[001]": {"hops_in_a_repeat": 10, "repeat_A": {"[001]": 3.8, "[1-30]": 0.0}, "highest_hop": 4, "migration_barrier_eV": {"r²SCAN": 1.16, "PBEsol": 1.27, "RPBE": 1.02}}, "lowest_route_along_[1-30]": {"hops_in_a_repeat": 12, "repeat_A": {"[001]": 0.0, "[1-30]": 6.01}, "highest_hop": 5, "migration_barrier_eV": {"r²SCAN": 1.18, "PBEsol": 1.17, "RPBE": 1.01}}}, {"defect": "S as an interstitial, or on a site beside an interstitial Rh atom", "searched": {"PET-MAD": {"starts": 134, "forms": 36, "paths": 263}, "r²SCAN": {"forms": 6, "paths": 8, "further_tops_looked_at": 2}}, "forms": [{"form": "A", "S": {"height_A": 0.67, "neighbours_A": {"Rh": [2.25, 2.25, 2.26, 2.26, 2.44, 2.45, 2.6]}, "next_atom_beyond_those_A": 2.91, "Voronoi_volume_A3": 11.9, "from_the_nearest_Rh_site_A": 1.65, "Bader_charge_e": -0.35}, "host_atoms_well_off_their_sites": 1, "over_the_lowest_form_eV": {"r²SCAN": 0.0}}, {"form": "B", "S": {"height_A": 0.9, "neighbours_A": {"Rh": [2.17, 2.17, 2.18, 2.2, 2.21, 2.22]}, "next_atom_beyond_those_A": 2.87, "Voronoi_volume_A3": 10.6, "from_the_nearest_Rh_site_A": 1.8, "Bader_charge_e": -0.29}, "host_atoms_well_off_their_sites": 1, "over_the_lowest_form_eV": {"r²SCAN": 0.83}}, {"form": "C", "S": {"height_A": 0.51, "neighbours_A": {"Rh": [2.18, 2.2, 2.21, 2.21]}, "next_atom_beyond_those_A": 2.68, "Voronoi_volume_A3": 13.2, "from_the_nearest_Rh_site_A": 0.97, "Bader_charge_e": -0.29}, "Rh_atom_farthest_off_a_site": {"height_A": 0.36, "neighbours_A": {"S": [2.2], "Rh": [2.39, 2.51, 2.54, 2.57, 2.75, 2.76, 2.77]}, "next_atom_beyond_those_A": 3.3, "Voronoi_volume_A3": 14.0, "from_the_nearest_Rh_site_A": 1.27}, "S_to_that_A": 2.2, "host_atoms_well_off_their_sites": 2, "over_the_lowest_form_eV": {"r²SCAN": 0.99}}], "lowest_form_over_the_lowest_state_of_S_here_eV": {"r²SCAN": 0.0, "PBEsol": 0.0, "RPBE": 0.0}, "main_hops": [{"hop": 1, "between_forms": ["C", "A"], "atoms_that_move_A": [["S", 2.17], ["Rh", 1.22], ["Rh", 1.09], ["Rh", 0.9]], "S_at_the_top": {"height_A": 0.53, "neighbours_A": {"Rh": [2.12, 2.14, 2.16, 2.19, 2.48]}, "next_atom_beyond_those_A": 3.08, "Voronoi_volume_A3": 12.6, "Bader_charge_e": -0.25}, "top_over_its_two_ends_eV": {"r²SCAN": [0.25, 1.24]}, "top_over_the_lowest_form_eV": {"r²SCAN": 1.24}}, {"hop": 2, "between_forms": ["A", "B"], "atoms_that_move_A": [["S", 2.85], ["Rh", 1.2], ["Rh", 0.92]], "S_at_the_top": {"height_A": 0.18, "neighbours_A": {"Rh": [2.11, 2.13, 2.13, 2.17]}, "next_atom_beyond_those_A": 2.6, "Voronoi_volume_A3": 12.3, "Bader_charge_e": -0.25}, "top_over_its_two_ends_eV": {"r²SCAN": [1.26, 0.44]}, "top_over_the_lowest_form_eV": {"r²SCAN": 1.26}}], "lowest_route_along_[001]": {"hops_in_a_repeat": 2, "repeat_A": {"[001]": 3.8, "[1-30]": 0.0}, "highest_hop": 2, "migration_barrier_eV": {"r²SCAN": 1.26, "PBEsol": 1.43, "RPBE": 1.14}}, "lowest_route_along_[1-30]": {"hops_in_a_repeat": 6, "repeat_A": {"[001]": 0.0, "[1-30]": 6.01}, "highest_hop": 1, "migration_barrier_eV": {"r²SCAN": 1.24, "PBEsol": 1.43, "RPBE": 1.12}}}], "result": {"in the perfect crystal": {"carried_in_r²SCAN_by": "S in place of Rh, with one Rh vacancy", "activation_energy_eV": {"r²SCAN": 2.17, "PBEsol": 2.5, "RPBE": 2.07}}, "along [001]": {"carried_in_r²SCAN_by": "S as an interstitial, or on a site beside an interstitial Rh atom", "activation_energy_eV": {"r²SCAN": 1.26, "PBEsol": 1.43, "RPBE": 1.14}}, "along [1-30]": {"carried_in_r²SCAN_by": "S as an interstitial, or on a site beside an interstitial Rh atom", "activation_energy_eV": {"r²SCAN": 1.24, "PBEsol": 1.43, "RPBE": 1.12}}, "segregation_energy_eV_negative_if_bound": {"r²SCAN": -1.83, "PBEsol": -1.9, "RPBE": -1.65}, "easiest_top_over_the_lowest_state_in_the_perfect_crystal_eV": {"r²SCAN": -0.6, "PBEsol": -0.47, "RPBE": -0.52}, "easiest_direction_less_the_perfect_crystal_eV": {"r²SCAN": -0.93, "PBEsol": -1.07, "RPBE": -0.95}, "agreement": "The methods agree on the sign. In r²SCAN, PBEsol and RPBE the activation energy is lower along the boundary. They span 0.14 eV, or 13% of the largest.", "with_the_segregation_energy_counted": {"about": "That difference plus the segregation energy is the change in the activation energy of the flux of S, while it's dilute and in equilibrium with the perfect crystal. A strongly bound one soon fills its sites, and then gains less.", "easiest_direction_less_the_perfect_crystal_eV": {"r²SCAN": -2.77, "PBEsol": -2.98, "RPBE": -2.6}, "agreement": "The methods agree on the sign. In r²SCAN, PBEsol and RPBE that flux has a lower activation energy along the boundary. They span 0.38 eV, or 13% of the largest."}, "log10_rates": {"about": "The common logarithm of (kT/h) exp(−E/kT), per second, with that activation energy as E. The prefactor is assumed, and entropies and correlation are left out, so it may be off by a few powers of ten.", "at_100_C": {"easiest direction": {"r²SCAN": -3.9, "PBEsol": -6.4, "RPBE": -2.2, "spread": 4.2}, "perfect crystal": {"r²SCAN": -16.4, "PBEsol": -20.9, "RPBE": -15.1, "spread": 5.8}}, "at_400_C": {"easiest direction": {"r²SCAN": 3.9, "PBEsol": 2.4, "RPBE": 4.8, "spread": 2.4}, "perfect crystal": {"r²SCAN": -3.1, "PBEsol": -5.6, "RPBE": -2.4, "spread": 3.2}}}}, "structures": {"of": "S as an interstitial, or on a site beside an interstitial Rh atom, at the boundary, relaxed in r²SCAN", "cell_A": [[7.6012, 6.0093, 0.0], [-7.6012, 6.0093, 0.0], [0.0, 0.0, 23.541]], "boundary_at_z_A": 11.77, "symbols": "Rh Rh Rh Rh Rh Rh Rh Rh Rh Rh Rh Rh Rh Rh Rh Rh Rh Rh Rh Rh Rh Rh Rh Rh Rh Rh Rh Rh Rh Rh Rh Rh Rh Rh Rh Rh Rh Rh Rh Rh Rh Rh Rh Rh Rh Rh Rh Rh Rh Rh Rh Rh Rh Rh Rh Rh Rh Rh Rh Rh Rh Rh Rh Rh Rh Rh Rh Rh Rh Rh Rh Rh Rh Rh Rh Rh Rh Rh Rh Rh Rh Rh Rh Rh Rh Rh Rh Rh Rh Rh Rh Rh Rh Rh Rh Rh Rh Rh Rh Rh Rh Rh Rh Rh Rh Rh Rh Rh Rh Rh Rh Rh Rh Rh Rh Rh Rh Rh Rh Rh Rh Rh Rh Rh Rh Rh Rh Rh Rh Rh Rh Rh Rh Rh Rh Rh Rh Rh Rh Rh Rh Rh Rh Rh Rh Rh Rh Rh Rh Rh Rh Rh S", "lowest_form_A": [[-1.9, 8.8, 0.58], [-3.8, 6.89, 0.99], [-1.9, 11.11, 1.77], [-1.9, 8.11, 21.77], [-3.8, 9.9, 22.55], [-1.9, 11.8, 22.96], [1.9, 2.79, 0.58], [0.0, 0.88, 0.99], [1.9, 5.11, 1.77], [1.9, 2.1, 21.77], [0.0, 3.89, 22.55], [1.9, 5.79, 22.96], [1.9, 8.8, 0.58], [0.0, 6.89, 0.99], [1.9, 11.11, 1.77], [1.9, 8.11, 21.77], [0.0, 9.9, 22.55], [1.9, 11.8, 22.96], [5.7, 8.8, 0.58], [3.8, 6.89, 0.99], [5.7, 11.11, 1.77], [5.7, 8.11, 21.77], [3.8, 9.9, 22.55], [5.7, 11.8, 22.96], [-3.8, 9.31, 2.25], [-1.9, 7.51, 2.84], [-3.8, 11.7, 3.47], [-1.9, 9.9, 4.09], [-3.8, 8.1, 4.67], [-1.91, 6.31, 5.24], [-3.8, 10.5, 5.87], [-1.89, 8.69, 6.47], [-3.81, 6.91, 7.06], [-1.89, 11.11, 7.65], [-3.8, 9.3, 8.24], [-1.9, 7.48, 8.88], [-3.81, 11.71, 9.43], [-1.92, 9.86, 9.96], [-3.81, 8.1, 10.72], [-1.95, 6.25, 11.19], [-1.92, 9.22, 12.35], [-3.81, 11.14, 12.85], [-1.92, 6.92, 13.56], [-3.79, 8.72, 14.1], [-1.89, 10.51, 14.64], [-3.81, 6.32, 15.28], [-1.89, 8.13, 15.9], [-3.79, 9.93, 16.49], [-1.9, 11.71, 17.05], [-3.8, 7.51, 17.67], [-1.9, 9.32, 18.29], [-3.8, 11.12, 18.87], [-1.91, 6.9, 19.45], [-3.8, 8.7, 20.07], [-1.9, 10.52, 20.7], [-3.8, 6.31, 21.28], [0.0, 3.3, 2.26], [1.9, 1.5, 2.84], [-0.0, 5.69, 3.48], [1.9, 3.88, 4.1], [0.0, 2.08, 4.68], [1.9, 0.3, 5.25], [-0.0, 4.5, 5.84], [1.89, 2.68, 6.49], [-0.0, 0.89, 7.09], [1.9, 5.11, 7.6], [-0.0, 3.29, 8.22], [1.87, 1.47, 8.92], [-0.0, 5.75, 9.45], [1.93, 3.91, 9.95], [-0.01, 1.55, 11.66], [2.03, 0.07, 11.19], [2.01, 3.24, 12.39], [-0.0, 5.2, 12.8], [1.9, 0.91, 13.54], [-0.0, 2.74, 14.12], [1.91, 4.52, 14.69], [-0.0, 0.31, 15.27], [1.9, 2.12, 15.9], [-0.0, 3.92, 16.5], [1.89, 5.71, 17.07], [-0.0, 1.5, 17.68], [1.9, 3.31, 18.3], [-0.0, 5.11, 18.89], [1.9, 0.89, 19.44], [-0.0, 2.69, 20.07], [1.9, 4.51, 20.7], [-0.0, 0.3, 21.28], [-0.0, 9.31, 2.25], [1.9, 7.51, 2.84], [-0.0, 11.7, 3.47], [1.9, 9.9, 4.09], [0.0, 8.1, 4.66], [1.91, 6.31, 5.24], [-0.0, 10.51, 5.87], [1.89, 8.69, 6.47], [-0.0, 6.9, 7.04], [1.88, 11.11, 7.65], [-0.0, 9.29, 8.26], [1.9, 7.48, 8.88], [-0.0, 11.69, 9.52], [1.91, 9.86, 9.97], [-0.0, 8.13, 10.77], [1.94, 6.25, 11.18], [1.92, 9.22, 12.35], [-0.0, 11.08, 12.76], [1.91, 6.92, 13.57], [-0.0, 8.7, 14.04], [1.88, 10.51, 14.64], [-0.0, 6.32, 15.29], [1.89, 8.13, 15.91], [-0.0, 9.92, 16.47], [1.89, 11.71, 17.05], [-0.0, 7.52, 17.7], [1.9, 9.32, 18.29], [-0.0, 11.11, 18.87], [1.9, 6.9, 19.45], [-0.0, 8.71, 20.07], [1.9, 10.52, 20.7], [-0.0, 6.31, 21.29], [3.8, 9.31, 2.25], [5.7, 7.51, 2.84], [3.8, 11.7, 3.47], [5.7, 9.89, 4.1], [3.8, 8.1, 4.66], [5.7, 6.3, 5.25], [3.79, 10.5, 5.87], [5.7, 8.69, 6.49], [3.8, 6.91, 7.06], [5.7, 11.11, 7.6], [3.8, 9.3, 8.24], [5.72, 7.48, 8.92], [3.8, 11.71, 9.43], [5.66, 9.92, 9.95], [3.81, 8.1, 10.72], [5.56, 6.08, 11.19], [5.58, 9.25, 12.39], [3.79, 11.14, 12.85], [5.69, 6.92, 13.54], [3.78, 8.72, 14.1], [5.69, 10.53, 14.69], [3.81, 6.32, 15.28], [5.7, 8.13, 15.9], [3.79, 9.93, 16.49], [5.7, 11.72, 17.07], [3.8, 7.51, 17.67], [5.7, 9.32, 18.3], [3.8, 11.12, 18.87], [5.7, 6.9, 19.44], [3.8, 8.7, 20.07], [5.7, 10.52, 20.7], [3.8, 6.31, 21.28], [-0.0, 3.74, 11.1]], "top_of_the_easiest_route_A": [[-1.9, 8.8, 0.58], [-3.8, 6.89, 0.99], [-1.9, 11.11, 1.77], [-1.9, 8.11, 21.77], [-3.8, 9.9, 22.55], [-1.9, 11.8, 22.96], [1.9, 2.79, 0.58], [0.0, 0.88, 0.99], [1.9, 5.11, 1.77], [1.9, 2.1, 21.77], [0.0, 3.89, 22.55], [1.9, 5.79, 22.96], [1.9, 8.8, 0.58], [0.0, 6.89, 0.99], [1.9, 11.11, 1.77], [1.9, 8.11, 21.77], [0.0, 9.9, 22.55], [1.9, 11.8, 22.96], [5.7, 8.8, 0.58], [3.8, 6.89, 0.99], [5.7, 11.11, 1.77], [5.7, 8.11, 21.77], [3.8, 9.9, 22.55], [5.7, 11.8, 22.96], [-3.81, 9.32, 2.25], [-1.91, 7.52, 2.84], [-3.81, 11.72, 3.47], [-1.92, 9.91, 4.1], [-3.82, 8.12, 4.66], [-1.92, 6.33, 5.24], [-3.83, 10.53, 5.86], [-1.93, 8.72, 6.48], [-3.83, 6.94, 7.05], [-1.94, 11.16, 7.61], [-3.87, 9.33, 8.22], [-1.93, 7.48, 8.87], [-3.84, 11.76, 9.41], [-2.04, 9.83, 9.91], [-3.84, 8.12, 10.73], [-1.93, 6.25, 11.19], [-1.9, 9.13, 12.36], [-3.82, 11.06, 12.84], [-1.88, 6.84, 13.58], [-3.77, 8.67, 14.08], [-1.88, 10.46, 14.7], [-3.76, 6.27, 15.3], [-1.88, 8.08, 15.92], [-3.78, 9.88, 16.49], [-1.88, 11.68, 17.08], [-3.78, 7.48, 17.69], [-1.88, 9.3, 18.3], [-3.79, 11.09, 18.88], [-1.89, 6.88, 19.45], [-3.79, 8.69, 20.08], [-1.89, 10.51, 20.7], [-3.8, 6.3, 21.29], [-0.01, 3.31, 2.25], [1.89, 1.51, 2.84], [-0.01, 5.71, 3.47], [1.88, 3.91, 4.09], [-0.02, 2.12, 4.64], [1.87, 0.33, 5.23], [-0.02, 4.53, 5.86], [1.85, 2.71, 6.45], [-0.04, 0.94, 7.02], [1.86, 5.14, 7.63], [-0.03, 3.34, 8.27], [1.87, 1.54, 8.88], [-0.01, 5.73, 9.5], [1.89, 3.94, 10.01], [-0.01, 2.23, 10.74], [1.89, 0.26, 11.21], [1.93, 3.16, 12.37], [0.01, 5.06, 12.73], [1.96, 0.87, 13.6], [0.03, 2.66, 14.06], [1.91, 4.46, 14.64], [0.08, 0.29, 15.35], [1.93, 2.08, 15.93], [0.02, 3.87, 16.49], [1.91, 5.66, 17.06], [0.03, 1.48, 17.71], [1.92, 3.29, 18.31], [0.02, 5.08, 18.88], [1.92, 0.87, 19.46], [0.01, 2.68, 20.08], [1.91, 4.5, 20.7], [0.01, 0.29, 21.29], [-0.0, 9.31, 2.26], [1.89, 7.52, 2.84], [-0.01, 11.72, 3.46], [1.88, 9.91, 4.09], [-0.02, 8.12, 4.67], [1.88, 6.33, 5.24], [-0.03, 10.53, 5.86], [1.87, 8.73, 6.48], [-0.02, 6.93, 7.06], [1.86, 11.17, 7.61], [-0.03, 9.33, 8.24], [1.86, 7.56, 8.88], [-0.01, 11.83, 9.4], [1.78, 10.0, 9.98], [-0.0, 8.1, 10.72], [1.92, 6.27, 11.18], [1.89, 9.18, 12.38], [0.16, 11.06, 13.03], [1.92, 6.86, 13.56], [0.03, 8.62, 14.11], [1.99, 10.45, 14.72], [0.02, 6.26, 15.28], [1.93, 8.07, 15.92], [0.03, 9.88, 16.5], [1.94, 11.68, 17.09], [0.02, 7.48, 17.68], [1.92, 9.29, 18.31], [0.02, 11.09, 18.88], [1.91, 6.88, 19.45], [0.01, 8.68, 20.07], [1.91, 10.51, 20.7], [0.01, 6.3, 21.28], [3.79, 9.32, 2.25], [5.69, 7.52, 2.84], [3.79, 11.72, 3.46], [5.68, 9.92, 4.09], [3.78, 8.12, 4.66], [5.68, 6.33, 5.23], [3.78, 10.54, 5.85], [5.67, 8.74, 6.47], [3.77, 6.95, 7.05], [5.68, 11.15, 7.64], [3.75, 9.38, 8.23], [5.64, 7.56, 8.85], [3.76, 11.75, 9.48], [5.67, 9.96, 9.99], [3.63, 8.44, 10.64], [5.22, 6.74, 11.36], [5.7, 9.17, 12.37], [3.81, 11.08, 12.77], [5.78, 6.83, 13.7], [3.82, 8.67, 14.08], [5.73, 10.46, 14.64], [3.81, 6.27, 15.3], [5.73, 8.1, 15.93], [3.85, 9.87, 16.51], [5.73, 11.67, 17.07], [3.82, 7.48, 17.69], [5.72, 9.29, 18.31], [3.82, 11.09, 18.89], [5.71, 6.87, 19.45], [3.81, 8.69, 20.08], [5.71, 10.51, 20.71], [3.81, 6.3, 21.29], [-0.97, -0.88, 11.24]]}, "run_times": ["search for forms and paths on the learned potential PET-MAD, 30 runs (107 to 153 atoms): 2 to 1,666 s each on 8 vCPUs (AMD EPYC, Intel Xeon).", "search for forms and paths on the learned potential PET-MAD, 2 runs (151 to 153 atoms): 2,825 to 8,646 s each on 16 vCPUs (AMD EPYC, Intel Xeon).", "r²SCAN relaxations of forms, paths and saddles in the DFT code, 84 runs (107 to 153 atoms): 172 to 10,742 s each on 8 vCPUs (AMD EPYC, Intel Xeon).", "r²SCAN single point, with a search for lower electronic states, in the DFT code, 20 runs (107 to 153 atoms): 33 to 55 s each on one H100.", "PBEsol stresses of the perfect crystal, for its lattice, in the DFT code (1 atoms): 6 s on 16 vCPUs (AMD EPYC).", "PBEsol single point, with a search for lower electronic states, in the DFT code, 7 runs (151 to 153 atoms): 23 to 29 s each on one H100.", "RPBE stresses of the perfect crystal, for its lattice, in the DFT code (1 atoms): 5 s on 16 vCPUs (AMD EPYC).", "RPBE single point, with a search for lower electronic states, in the DFT code, 7 runs (151 to 153 atoms): 25 to 37 s each on one H100.", "r²SCAN single point, with a search for lower electronic states, in the DFT code, 2 runs (108 to 152 atoms): 39 to 40 s each on one H200.", "PBEsol single point, with a search for lower electronic states, in the DFT code (152 atoms): 24 s on one H200.", "RPBE single point, with a search for lower electronic states, in the DFT code (152 atoms): 23 s on one H200.", "r²SCAN single point, with a search for lower electronic states, in the DFT code, 4 runs (108 to 109 atoms): 283 to 557 s each on 16 vCPUs (AMD EPYC, Intel Xeon).", "PBEsol single point, with a search for lower electronic states, in the DFT code, 6 runs (107 to 109 atoms): 139 to 1,728 s each on 8 vCPUs (AMD EPYC, Intel Xeon).", "RPBE single point, with a search for lower electronic states, in the DFT code, 6 runs (107 to 109 atoms): 259 to 1,487 s each on 8 vCPUs (AMD EPYC, Intel Xeon)."]}